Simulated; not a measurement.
{"series": "P at the Σ5 (310)[001] symmetric tilt boundary of bcc metals", "what_changes": "the host", "about": "These values are gathered from the members' own records, and the series may have further members that aren't given here. A pair of members is compared in the methods that have both. The methods disagree on it if two put it in opposite orders, each by more than any stated margin, and it's otherwise too close to tell if one is within that margin. Signs are counted likewise. A percentage is null where the mean size is within the margin. Agreement between methods doesn't show that they're right.", "quantities": [{"quantity": "segregation energy, in eV: the guest's lowest form at the boundary less its lowest in the bulk, so negative where it's bound", "methods_and_checks": ["r²SCAN relaxations, from a learned potential's search, with the other methods as single points on those structures, scaled to their own lattices. They're at 0 K, with one guest in a small periodic cell. In our tests on 14 cases in metals, twice the area moved the lowest segregation energy by 0.04 eV on average (6% of the mean size, and at most 0.20 eV), and the change in the work of separation by 0.05 eV on average (5% of the mean size, and at most 0.39 eV). Harder searches on other potentials found a form over 0.05 eV lower, in the bulk or at the boundary, in none of 40 random cases, and on the faces in 1 of 40. This sort missed its lab check, of segregation energies in metals. Differences between guests' enthalpies in one metal were off by 0.43 eV, or 139% of their measured size. The median of three of our higher-energy boundaries stood for a polycrystal. Ours is the lowest site's energy at 0 K, while a measurement is made hot, and averages over many sites."], "members": [{"member": "Mo", "r²SCAN": -1.62, "PBEsol": -1.47, "RPBE": -1.56}, {"member": "W", "r²SCAN": -2.84, "PBEsol": -2.54, "RPBE": -2.57}], "agreement": {"margin": 0.05, "all methods": {"on_each_member's_sign": {"agree": 2, "disagree": 0}, "on_each_pair's_order": {"agree": 1, "disagree": 0}}, "PBEsol against r²SCAN": {"on_each_member's_sign": {"agree": 2, "disagree": 0}, "on_each_pair's_order": {"agree": 1, "disagree": 0}, "mean_difference": 0.225, "mean_absolute_difference_as_percent_of_the_mean_size": 10.1, "mean_absolute_difference_in_changes_between_members_as_percent_of_their_mean_size": 12.3}, "RPBE against r²SCAN": {"on_each_member's_sign": {"agree": 2, "disagree": 0}, "on_each_pair's_order": {"agree": 1, "disagree": 0}, "mean_difference": 0.165, "mean_absolute_difference_as_percent_of_the_mean_size": 7.4, "mean_absolute_difference_in_changes_between_members_as_percent_of_their_mean_size": 17.2}}}, {"quantity": "change in the ideal work of separation, in eV for each guest, when the boundary is parted into two free faces, with the guest in its lowest form on or just under either face", "methods_and_checks": ["r²SCAN relaxations, from a learned potential's search, with the other methods as single points on those structures, scaled to their own lattices. They're at 0 K, with one guest in a small periodic cell. In our tests on 14 cases in metals, twice the area moved the lowest segregation energy by 0.04 eV on average (6% of the mean size, and at most 0.20 eV), and the change in the work of separation by 0.05 eV on average (5% of the mean size, and at most 0.39 eV). Harder searches on other potentials found a form over 0.05 eV lower, in the bulk or at the boundary, in none of 40 random cases, and on the faces in 1 of 40. This sort passed its lab check, of the sign of a guest's effect on cohesion in metals. Most of those measurements are loose, and the size of the change is unchecked."], "members": [{"member": "Mo", "r²SCAN": -1.69, "PBEsol": -1.46, "RPBE": -1.51}, {"member": "W", "r²SCAN": -1.88, "PBEsol": -1.61, "RPBE": -1.71}], "agreement": {"margin": 0.05, "all methods": {"on_each_member's_sign": {"agree": 2, "disagree": 0}, "on_each_pair's_order": {"agree": 1, "disagree": 0}}, "PBEsol against r²SCAN": {"on_each_member's_sign": {"agree": 2, "disagree": 0}, "on_each_pair's_order": {"agree": 1, "disagree": 0}, "mean_difference": 0.25, "mean_absolute_difference_as_percent_of_the_mean_size": 14.0, "mean_absolute_difference_in_changes_between_members_as_percent_of_their_mean_size": 21.1}, "RPBE against r²SCAN": {"on_each_member's_sign": {"agree": 2, "disagree": 0}, "on_each_pair's_order": {"agree": 1, "disagree": 0}, "mean_difference": 0.175, "mean_absolute_difference_as_percent_of_the_mean_size": 9.8, "mean_absolute_difference_in_changes_between_members_as_percent_of_their_mean_size": 5.3}}}]}